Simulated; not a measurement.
{"reaction": "Ti(CH3)2Cp2 + Cl → Ti(CH2)(CH3)Cp2 + HCl", "what": "Abstraction in the gas: Cl takes H from C.", "abbreviations": {"Cp": "cyclopentadienyl, C5H5"}, "about": "One reaction of two uncharged molecules in the gas. The first is a precursor for atomic layer or chemical vapour deposition, a fragment of one or the product of its earlier exchanges, and the other a co-reactant, etchant, by-product or radical that it may meet. Such reactions run where doses overlap, and are only analogues of those on a surface. The reaction was listed by rule, so the same pair may react faster in another way, and its molecules may never have been made. Each is taken as a monomer, though some, such as BH3 and many of Al's, dimerise. Formulas show which atoms are joined, and no multiple bonds.", "method": {"program": "PySCF 2.15.1, in Gaussian basis sets with density fitting. Elements beyond Kr have scalar-relativistic core potentials, and lighter ones no relativity.", "search": "The learned potential OrbMol-v2 searched each molecule's shapes, conformers and spins. It sought the path from random guesses with the bonds half made, and by drawing the free molecules together, and followed each saddle down on both sides. Isomers of one complex are taken to interconvert freely.", "structures": "The lowest few forms of each molecule and the lowest path's saddles were relaxed in ωB97X-D3(BJ), in def2-TZVP with def2-SVP on C and H. So were that path's intermediates, and the reactants' complex and the deepest one where the potential binds them by over 34 kJ/mol, in one whole spin. That functional also gave the harmonic vibrations (by finite differences), the dipoles, the Mayer bond orders and the Hirshfeld charges, whose free atoms are spherical, spin-restricted Hartree–Fock ones.", "energies": "Single points on those structures in def2-TZVPD, with no counterpoise correction. ωB97M-V is the main method, and each molecule has the spin that is lowest in it. Open shells are unrestricted, and so is a singlet saddle, pair's complex or molecule with a partly filled d shell, where ωB97X-D3(BJ) finds that lower. Those states were tested for stability only in that functional, from which the others start. The d⁰ molecules of Cr, Ru and Os were tested too, unless a doubt says otherwise, but are taken as open shells only where all four functionals prefer that by 8 kJ/mol or more, since exact exchange favours it. Other singlet molecules are restricted and untested. r²SCAN has no exact exchange, and usually puts barriers too low. Spin–orbit coupling is left out, but for the levels of free O, OH and halogen atoms, which are from separate first-order PBE0 runs in our DFT code.", "thermal_terms": "Ideal gases at 1 bar, of rigid rotors with unscaled harmonic vibrations, each in one conformer. The entropy of modes under about 100 cm⁻¹ is damped by Grimme's formula. All the methods share these terms.", "rates": "Transition-state theory from the free reactants over each saddle, with Eckart's tunnelling. That is in series with their meeting, as hard spheres 5 Å across, and with the products' parting, by detailed balance with such a meeting (or for a single product, with its falling apart at kT/h). They're forward rates, in the limit of high pressure, with any complex in a steady state. An error of 10 kJ/mol changes one eightfold at 300 °C. The shared entropies' error can be tenfold too, and isn't in the spread."}, "known_errors": ["Against measurements on small molecules, ωB97M-V missed three of our five marks. Its reaction enthalpies are off by 7 kJ/mol on average (8%) in 27 cases with no transition metal, which passed, and by 20 (24%) in 14 with one, which missed. Its 16 rates of abstraction are off threefold on average, which passed. Its 12 other rates are off twentyfold, and their changes between like cases by 106%, which missed. The worst are its only two of transition metals: Ti(NMe2)4 with NH3 is ten million times too slow, for no known reason, and Fe(CO)4 with H2, which changes spin, 20,000 times too fast. Its 20 activation energies are off by 7 kJ/mol (42%), which missed. In that order CCSD(T), which lacks that Ti case, is off by 6%, 16%, elevenfold, eightfold and 21%. Four more cases have no calculated rate. Nearly all the rates are of silanes and germanes, and none is of Mo, W, Ru, Rh or Ir, nor of an exchange between centres, a silylation, an addition to an oxo or a transfer of O.", "In 47 random cases with a rate, most of them small, a separate search from other random starts gave one over ten times higher in 1 (2%), by 300,000 times, and over ten times lower in 2.", "DFT refines only the potential's lowest saddle for a stage, unless that fails. "], "molecules": {"Ti(CH3)2Cp2": {"spin": "singlet", "reacting_bonds": ["C–H 1.10 Å, order 0.91"], "dipole_D": 1.65, "symmetry_number": 2}, "Cl": {"spin": "doublet", "dipole_D": 0.0, "symmetry_number": 1}, "Ti(CH2)(CH3)Cp2": {"spin": "doublet", "dipole_D": 1.47, "symmetry_number": 1}, "HCl": {"spin": "singlet", "reacting_bonds": ["Cl–H 1.28 Å, order 0.99"], "charges_e": ["Cl -0.13"], "dipole_D": 1.26, "symmetry_number": 1}}, "reaction_enthalpy_at_298_K_kJ_mol": {"ωB97M-V": -26.6, "PW6B95-D3(BJ)": -29.2, "PBE0-D3(BJ)": -32.8, "r²SCAN-D4": -43.0, "range": "16.4 kJ/mol, 50% of their mean size", "signs": "agree"}, "of_which_zero_point_kJ_mol": -16.1, "reaction_entropy_at_298_K_J_mol_K": 29.7, "ωB97M-V_reaction_free_energy_at_1_bar_kJ_mol": {"100 °C": -37.8, "200 °C": -40.9, "300 °C": -44.2, "400 °C": -47.4}, "paths": [{"whole_spin": "doublet", "tries": 224, "path": "The lowest found. A lower one may exist.", "stages": [{"saddle_between": "the reactants' complex and the products' complex, by descents on the potential, whose saddle is like this one", "imaginary_mode_cm-1": "858i", "enthalpy_over_the_free_reactants_at_298_K_kJ_mol": {"ωB97M-V": -53.9, "PW6B95-D3(BJ)": -64.8, "PBE0-D3(BJ)": -75.3, "r²SCAN-D4": -88.9, "range": "35.0 kJ/mol, 49% of their mean size", "signs": "agree"}, "of_which_zero_point_kJ_mol": -16.2, "entropy_at_298_K_J_mol_K": -118.3, "parting": ["C–H 1.41 Å, order 0.39"], "forming": ["Cl–H 1.49 Å, order 0.58"], "charge_on_the_first_reactants_atoms_e": 0.24, "spin_on_them": 0.72, "structure_Å": "Ti 0.00 0.00 0.00; C -0.91 -1.29 1.45; H -1.78 -0.82 1.94; H -0.17 -1.53 2.23; H -1.25 -2.24 1.00; C -1.95 0.00 -0.91; H -2.79 0.48 -0.39; H -1.56 0.93 -1.89; H -2.31 -0.85 -1.51; C 1.19 -2.04 -0.27; H 1.19 -2.78 0.52; C 2.10 -0.96 -0.40; H 2.94 -0.75 0.26; C 1.74 -0.22 -1.57; H 2.24 0.67 -1.95; C 0.61 -0.84 -2.14; H 0.07 -0.49 -3.02; C 0.26 -1.96 -1.33; H -0.59 -2.62 -1.49; C 1.44 1.67 0.85; H 2.52 1.56 0.77; C 0.64 1.25 1.92; H 0.98 0.72 2.81; C -0.71 1.60 1.63; H -1.57 1.40 2.26; C -0.72 2.23 0.37; H -1.60 2.62 -0.15; C 0.60 2.26 -0.13; H 0.90 2.67 -1.09; Cl -1.50 1.89 -3.04"}], "lowest_complexes_found": [{"what": "the reactants' complex", "enthalpy_over_the_free_reactants_at_298_K_kJ_mol": {"ωB97M-V": -48.3, "PW6B95-D3(BJ)": -66.1, "PBE0-D3(BJ)": -73.3, "r²SCAN-D4": -88.7, "range": "40.4 kJ/mol, 58% of their mean size", "signs": "agree"}, "entropy_at_298_K_J_mol_K": -111.9, "parting": ["C–H 1.20 Å, order 0.60"], "forming": ["Cl–H 1.72 Å, order 0.36"], "other_bonds_between_the_two": ["C–Cl 2.83 Å, order 0.19"], "charge_on_the_first_reactants_atoms_e": 0.27, "spin_on_them": 0.56}]}], "rates": {"°C": [100, 200, 300, 400], "log10_rate_constant_cm3_per_molecule_and_s": {"ωB97M-V": [-9.4, -9.3, -9.3, -9.3], "PW6B95-D3(BJ)": [-9.4, -9.3, -9.3, -9.3], "PBE0-D3(BJ)": [-9.4, -9.3, -9.3, -9.3], "r²SCAN-D4": [-9.4, -9.3, -9.3, -9.3], "range": [0.0, 0.0, 0.0, 0.0]}, "ωB97M-V_log10_chance_per_collision": [0.0, 0.0, 0.0, 0.0], "ωB97M-V_limited_at_300_°C_by": "the reactants' meeting, so this is only a ceiling, and the need to line up can make the real rate far lower", "ωB97M-V_tunnelling_factor_at_the_highest_saddle": [1.0, 1.0, 1.0, 1.0]}, "doubts": ["Some of these results are doubtful; see the notes after them."], "notes_on_the_results": {"doubts": ["Its highest saddle lies below the free reactants in electronic energy, where transition-state theory overstates the rate. No barrier was sought on the way into the complex before it."]}, "run_times": ["search over shapes, conformers and spins, with the learned potential OrbMol-v2, 2 runs (28 to 29 atoms): 190 to 235 s each on 16 vCPUs (AMD EPYC).", "ωB97X-D3(BJ) relaxations and vibrations, and single points in four functionals, in PySCF, 2 runs (28 to 29 atoms): 4,002 to 6,202 s each on 8 vCPUs (AMD EPYC).", "ωB97X-D3(BJ) relaxations and vibrations, and single points in four functionals, in PySCF, 2 runs (1 to 2 atoms): 4 to 8 s each on 4 vCPUs (AMD EPYC).", "search over shapes, conformers and spins, with the learned potential OrbMol-v2 (2 atoms): 10 s on 4 vCPUs (AMD EPYC).", "search for a reaction's path, with the learned potential OrbMol-v2, 2 runs (30 atoms): 1,420 to 1,874 s each on 16 vCPUs (AMD EPYC).", "ωB97X-D3(BJ) saddle search and vibrations, and single points in four functionals, in PySCF (30 atoms): 6,558 s on 16 vCPUs (AMD EPYC).", "ωB97X-D3(BJ) relaxation of a complex, its vibrations, and single points in four functionals, in PySCF (30 atoms): 8,292 s on 16 vCPUs (AMD EPYC)."]}